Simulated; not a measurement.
{"formula": "BaRuPoO6", "space_group": "P312", "property": "Bader charges", "method": {"name": "r²SCAN, with Bader's analysis of the density", "program": "our DFT code", "known_error": "In our tests on over 100 crystals, our DFT code's and VASP's mean charges of an element differed by 0.01 e in the median, and by about 0.3 e at most, in perchlorates, where our DFT code's match a calculation with all the electrons."}, "notes": ["A Bader charge is not an oxidation state: in a salt it's usually smaller, and in an alloy it also counts how the atoms share the space.", "Our own script averages the atoms' charges, and gives any maximum of the density on a bond between two like atoms of a non-metal or metalloid to those atoms.", "The values leave out spin–orbit coupling.", "The remaining notes are on the crystal's structure and ground state.", "Nearly all the compounds of Po from which the hull is built are copies of like elements' compounds, so a missing competing phase is likelier than usual.", "The magnetic orders were compared without spin–orbit coupling, which is strong on Ru, and can change which is lowest.", "r²SCAN can choose the wrong magnetic order, or give one to a crystal that really has none."], "caution": "The crystal's structure or ground state is in some doubt; see the notes after the results.", "values": {"mean_charges_e": {"Ba": 1.71, "Ru": 2.12, "Po": 2.64, "O": -1.08}, "mean_basin_volumes_Å3": {"Ba": 26.2, "Ru": 9.9, "Po": 14.3, "O": 16.1}}, "structure": {"cell": {"a": 5.456, "c": 5.726}, "sites": [["Ba", "1a", 0, 0, 0], ["Ru", "1d", "1/3", "2/3", 0.5], ["Po", "1f", "2/3", "1/3", 0.5], ["O", "6l", 0.0267, 0.3883, 0.6942]], "relaxed_in": "r²SCAN", "starting_structure": "a guess, made by putting other elements into another crystal's structure, with its cell estimated from like compounds, by learned potentials and a fit to DFT's volumes"}, "ground_state": {"method": "r²SCAN", "program": "our DFT code", "energy_above_hull_meV_per_atom": 18, "magnetic_order": "antiferromagnetic"}, "notes_on_the_results": {"notes": ["The remaining notes are on the crystal's structure and ground state.", "Without a U, the gap in r²SCAN of a compound with moments on an open d shell can be several times too narrow."]}, "run_times": {"this_property": ["Our DFT code, r²SCAN single point with Bader charges (18 atoms, 196 k-points, spin-polarised): 44 s on 16 vCPUs (Intel Xeon)."]}}